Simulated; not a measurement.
{"formula": "La3Pt3Si7", "space_group": "Amm2", "property": "orbital make-up of the electronic states", "method": {"name": "r²SCAN, with Löwdin's projections of the states", "program": "our DFT code", "known_error": "In our tests on 61 crystals, our DFT code and VASP agreed within 0.05 eV on a centre and 1 point on a share nine times in ten, but another choice of orbitals often changes a share by 10 to 60% of itself, and typically moves a centre by 0.1 eV, or by 0.3 for an early metal's d and 0.7 for a metal's p."}, "notes": ["Our DFT code projects the states on free atoms' orbitals, made orthogonal by Löwdin's method, and our own script averages over energy, so counts and shares are approximate.", "A shell's centre is the mean energy of the middle 80% of its filled states, over all its element's atoms, and its marks are the means around their 10% and 90% points. Its count includes its share of the bonds, so a formally empty shell has one too.", "Energies are from the Fermi level, and states are counted down to −12 eV, or −17 for La 5d and Si 3p. A shell may have gaps between its marks, so its centre is a mean and needn't be a level. Weight in a distant band can pull a mark far out, and the centre too.", "Densities of states are of both spins, and are converged to about 5%, except beside narrow peaks and in dips. Those at the Fermi level are averaged over about 0.1 eV, so beside a steep edge they take in its tail.", "The rest of the states lies in shells that aren't named, such as most elements' outer s, or in no orbital, as between the atoms. Most metals' empty p shells aren't projected on, so their neighbours' counts and shares take in part of that weight.", "The d shell of La is wide enough to take in part of the neighbours' states, so its weight in the filled states and at the Fermi level can be too high.", "The f shell of La is empty in the free atom, so its count is mixed in from other states, and its weight in the filled states and at the Fermi level depends much on the projection.", "These states are calculated without spin–orbit coupling, which would split Pt 5d."], "values": {"filled_shells": {"La 5d": {"electrons_per_atom": 2.3, "centre_eV": -2.99, "lower_mark_eV": -8.5, "upper_mark_eV": -0.5}, "La 4f": {"electrons_per_atom": 0.2, "centre_eV": -1.99, "lower_mark_eV": -6.1, "upper_mark_eV": -0.2}, "Pt 5d": {"electrons_per_atom": 8.9, "centre_eV": -4.65, "lower_mark_eV": -6.6, "upper_mark_eV": -2.5}, "Si 3p": {"electrons_per_atom": 2.7, "centre_eV": -3.82, "lower_mark_eV": -8.0, "upper_mark_eV": -1.0}}, "states_at_the_fermi_level_per_eV_per_atom": 0.35, "mean_states_per_eV_per_atom_in_ranges_from_the_fermi_level": {"−1.5 to 0 eV": 0.42, "−0.3 to 0 eV": 0.31, "0 to 0.3 eV": 0.34, "0 to 1.5 eV": 0.32}, "shares_at_the_fermi_level_percent": {"Si 3p": 39, "La 5d": 27, "Pt 5d": 10, "La 4f": 7, "the rest": 16}, "states_at_the_fermi_level_per_eV_per_atom_of_its_element": {"La 5d": 0.42, "La 4f": 0.11, "Pt 5d": 0.16, "Si 3p": 0.26}}, "structure": {"cell": {"a": 4.361, "b": 4.282, "c": 26.655}, "sites": [["La", "2a", 0, 0, 0], ["La", "2a", 0, 0, 0.3693], ["La", "2b", 0.5, 0, 0.6843], ["Pt", "2a", 0, 0, 0.234], ["Pt", "2b", 0.5, 0, 0.5525], ["Pt", "2b", 0.5, 0, 0.8211], ["Si", "2a", 0, 0, 0.1437], ["Si", "2a", 0, 0, 0.5932], ["Si", "2a", 0, 0, 0.7781], ["Si", "2b", 0.5, 0, 0.0944], ["Si", "2b", 0.5, 0, 0.2768], ["Si", "2b", 0.5, 0, 0.4598], ["Si", "2b", 0.5, 0, 0.9128]], "relaxed_in": "r²SCAN", "starting_structure": "a guess, made by putting other elements into another crystal's structure, and relaxing or resizing it with learned potentials"}, "ground_state": {"method": "r²SCAN", "program": "our DFT code", "energy_above_hull_meV_per_atom": 3, "magnetic_order": "none"}, "notes_on_the_results": {"notes": ["Within 1.5 eV of the Fermi level the density of states, per eV and atom and averaged over about 0.1 eV, is highest (0.58) at −1.25 eV. Within 1.5 eV of the Fermi level it is lowest (0.22) at +0.55 eV."]}, "run_times": {"this_property": ["Our DFT code, r²SCAN single point with density of states (13 atoms, 648 k-points, 3,840-point k-mesh for the density of states): 2.2 min on 16 vCPUs (AMD EPYC)."]}}